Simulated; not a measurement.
{"property": "local vibrational modes of a defect", "host": "zinc-blende GaAs", "formula": "GaAs", "defect": "B on a site of As", "symbol": "B_As", "charge": "0", "space_group_of_the_host": "F-43m", "series": ["Local modes of an atom on a site of As in zinc-blende GaAs", "Local modes of B_As in zinc-blende GaAs, by charge", "Local modes of B_As(0) across hosts"], "method": "Every value is calculated by DFT, and not measured, in the plane-wave PAW program VASP 6.6.1, and is in the meta-GGA r²SCAN unless it's under another method's name. The cell has 64 sites, on the lattice of r²SCAN in our DFT code, with a shifted 2×2×2 k-mesh, a cutoff of 500 eV and the PAW files As_GW, B_GW and Ga_d_GW. Each run began with a rough one in PBEsol. The form and spin that it starts from were the lowest at this charge in HSE06, in a search of many sites, shapes and spins in our DFT code, in which this charge is stable for some Fermi levels. That leaves out states whose carrier spreads into the host's bands. Such a search misses a lower form in about 4% of cases. r²SCAN relaxed that start, and moved the light atom (B#1) by ±0.02 Å along three axes. The other force constants began as the perfect supercell's in r²SCAN, with guessed springs for new bonds. Those that a local mode needs were then calculated, by further moves along it, until at least 95% of it lay along calculated moves. That analysis is by our own code. To compare methods, r²SCAN, the screened hybrid HSE06 and the GGAs PBEsol and RPBE were each set to relax the defect in a cell of 64 sites with one k-point, and to move it there along the highest of those modes, up to three (only the highest of a degenerate set), allowing for a small change in their shape. All keep that one lattice. Each method's own would change its values. There is no dispersion term, spin–orbit coupling, temperature or zero-point expansion of the lattice.", "lab_check": "For modes of heavier atoms, r²SCAN passed a check against 45 measured lines in semiconductors, with none in an oxide. It found no mode for one. Its harmonic values of the rest were 2.0% off on average and 9% at worst, and its changes between defects in one host were 8% off, with the right sign in 269 of the 270 that were over 3%. HSE06 was about 2% off, and PBEsol and RPBE 3 to 4% too low. Over both H and heavier atoms, 45 isotope shifts were 4.6% off. Most of the measured lines were read in abstracts, reviews and tables, and no mode in a gap of the host's bands was among them.", "known_error": "No larger cell was tried in this host. In silicon, a cell of this size with this k-mesh mostly gave wavenumbers up to 3% lower than one of 216 sites, and another structure for H beside Pt or Ag. Harder PAW files at 950 eV changed 115 defects' modes by 0.5% on average and 7% at most. Moving every atom changed three defects' by at most 0.2%. A mode near a band's edge can count as local in one cell and not in another, and one can be missed if it's weakly localised, above all in a gap, or if it lies mostly on a displaced neighbour. Under 1,000 cm⁻¹ HSE06's values, which come from its forces, are now and then rough. ", "definitions": "A local mode here lies outside the perfect crystal's phonon bands (over 1% above their top, or in a gap and 2.5% clear of them), and has at least 30% of its kinetic energy on the light atoms and their neighbours. The defect's other atoms may have modes of their own, which are given apart, and only where they were calculated and lie over 2% above the bands. The point group is that of the atoms within about 3 Å of the defect, to 0.05 Å. Modes that it makes degenerate are given as one, at their mean, since the cell's shape and its k-points can split them, and can lower the point group too. Wavenumbers are harmonic unless they're called anharmonic, and are for each element's commonest isotope. Whether a mode shows in infrared absorption or Raman scattering isn't calculated. A light atom's force constants and own wavenumbers are with every other atom held, along its three principal axes, and aren't lines of a spectrum. Its quartiles are those of the wavenumbers among which its kinetic energy along that axis is shared once all atoms move. Inside the host's bands these are rough, since they rest mostly on the perfect crystal's force constants, and are no sharp lines. A small v is a vacancy.", "notes": ["In the search this charge was stable over less than 0.15 eV of Fermi levels in HSE06 and not stable in r²SCAN, so it may not occur in equilibrium.", "PBEsol has no values, as by our test it relaxed to another structure, or put the unpaired electrons elsewhere.", "RPBE has no values, as by our test it relaxed to another structure, or put the unpaired electrons elsewhere."], "structure_in_r²SCAN": {"shape": "One B lies 0.42 Å from a 4-fold site of As, with 3 Ga at 2.09 Å.", "point_group": "C3v", "atoms_Å": {"B#1": "0.000 0.000 0.000", "Ga#2": "-1.015 1.015 1.512", "Ga#3": "-1.015 -1.512 -1.015", "Ga#4": "1.512 1.015 -1.015"}, "largest_force_left_eV/Å": 0.007}, "electrons_in_r²SCAN": {"net_spin_μB": 0, "least_gap_within_one_spin_at_the_k_point_eV": 0.25, "energies_of_other_net_spins_above_it_unrelaxed_with_64_sites_and_one_k_point_eV": {"2 μB": 0.32}}, "top_of_the_host's_phonon_bands_in_r²SCAN": "285 cm⁻¹, from the force constants of a perfect cell of 216 sites. Those lack the long-range field of the longest longitudinal optical waves, which may lie higher, or in a gap. Without that field a gap among the optical bands can also close, and a mode in it then isn't listed.", "local_modes": [{"r²SCAN_wavenumber_cm⁻¹": 613, "degeneracy": 2, "split_in_this_cell_into_cm⁻¹": [613, 612], "lies": "115% above the host's phonon bands", "shares_of_its_kinetic_energy": {"B#1": 0.92, "Ga#2": 0.03, "Ga#3": 0.03, "Ga#4": 0.03}, "isotopes_in_r²SCAN": [{"change": "¹⁰B in place of ¹¹B at B#1", "wavenumber_cm⁻¹": 640, "shift_cm⁻¹": 27.4}], "by_method_with_64_sites_and_one_k_point_cm⁻¹": {"r²SCAN": 619, "HSE06": 624}, "methods'_range_as_%_of_their_mean": 0.8}, {"r²SCAN_wavenumber_cm⁻¹": 335, "degeneracy": 1, "lies": "17% above the host's phonon bands", "shares_of_its_kinetic_energy": {"B#1": 0.8, "Ga#2": 0.04, "Ga#3": 0.04, "Ga#4": 0.04}, "moves_for_a_longest_of_1": {"B#1": "0.58 -0.58 0.58", "Ga#2": "-0.06 0.06 0.03", "Ga#3": "-0.06 -0.03 -0.06", "Ga#4": "0.03 0.06 -0.06"}, "changes_of_bonds_with_those_moves": {"B#1–Ga#4": 0.23, "B#1–Ga#3": 0.23, "B#1–Ga#2": 0.23}, "direction_of_B#1's_move": "0° from a ⟨111⟩ direction", "isotopes_in_r²SCAN": [{"change": "¹⁰B in place of ¹¹B at B#1", "wavenumber_cm⁻¹": 348, "shift_cm⁻¹": 13.3}], "note": "In a cell of 64 sites with one k-point it changed its shape, or by over 6%, so its value is less sure, and the methods aren't compared on it."}], "light_atoms_in_r²SCAN": [{"atom": "B#1", "neighbours_Å": {"Ga#4": 2.085, "Ga#3": 2.085, "Ga#2": 2.085}, "principal_axes": [{"axis": "-0.30 -0.81 -0.51", "force_constant_eV/Å²": 14.0, "own_wavenumber_cm⁻¹": 589, "quartiles_cm⁻¹": [610, 610, 610]}, {"axis": "0.76 0.12 -0.64", "force_constant_eV/Å²": 14.0, "own_wavenumber_cm⁻¹": 588, "quartiles_cm⁻¹": [610, 610, 610]}, {"axis": "0.58 -0.58 0.58", "force_constant_eV/Å²": 3.96, "own_wavenumber_cm⁻¹": 313, "quartiles_cm⁻¹": [340, 340, 340]}]}], "bonds_by_method_with_64_sites_and_one_k_point_Å": {"mean from B#1 to Ga#4, Ga#3 and Ga#2": {"r²SCAN": 2.087, "HSE06": 2.09}}, "host_crystal": {"primitive_cell_Å": ["2.8340 -2.8341 0.0000", "-2.8340 0.0000 -2.8340", "2.8340 2.8341 0.0000"], "supercell_matrices": {"64 sites": [[2, 4, 2], [2, 0, 2], [2, 0, -2]]}}, "run_times": ["r²SCAN relaxation, force constants and local modes, in VASP, in the small cell, on a 2×2×2 k-mesh (64 atoms): 2,251 s on 32 vCPUs (Intel Xeon).", "r²SCAN relaxation and displacements, in VASP, in the small cell (64 atoms): 1,280 s on 16 vCPUs (AMD EPYC).", "HSE06 relaxation and displacements, in VASP, in the small cell (64 atoms): 1,002 s on 32 vCPUs (AMD EPYC).", "PBEsol relaxation and displacements, in VASP, in the small cell (64 atoms): 717 s on 16 vCPUs (AMD EPYC).", "RPBE relaxation and displacements, in VASP, in the small cell (64 atoms): 643 s on 16 vCPUs (AMD EPYC).", "r²SCAN single point at another spin, in VASP, in the small cell (64 atoms): 123 s on 32 vCPUs (AMD EPYC)."]}